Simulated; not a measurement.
{"film": "amorphous In–Sc oxide (In:Sc = 5:1)", "defect": "an oxygen vacancy", "series": "Oxygen vacancies in amorphous In–Sc oxide (In:Sc = 5:1), from site to site", "method": "Plane-wave PAW DFT in our DFT code, at the one k-point (¼, ¼, ¼) and at the film's own fixed lattice. r²SCAN found the structures, with the middle of a smooth cutoff at 330 eV in the searches and then at 540 eV. HSE06, DD-PBE0 and HISS are single points at those structures, at 510 eV. DD-PBE0 has 1/ε∞ = 0.246 of exact exchange, by the film's calculated ε∞, and HISS is a double range-separated hybrid. An even number of electrons was relaxed without spin, and then tested for a lower magnetic state in r²SCAN, but in the hybrids only at saddles with a narrow gap. \"HSE06, relaxed\" is no single point, but has each structure converged again in HSE06. At each charge DFT relaxed starting structures about the site, and for a full shell that stayed there a learned potential proposed more. The lowest form at the site was taken, which needn't be the lowest in the cell. Where hops were searched, it then settled, step by step, into any lower minimum that it reaches with its electrons kept, either over less than 0.2 eV or, if that minimum is no hop away, by a way no higher than its lowest hop. Values are for the settled form unless they say otherwise. A vacancy lies at that O site of the perfect film which is left over when all O are matched to those by the least movement, so it can move while trapped electrons stay on some of the same metals. An ionised one often settles at another site, and its main level then includes that move. Annealing, which wasn't done, would let an ionised one find lower sites and the glass close up further about it, and so raise its levels. Where no other start held two electrons, some moved metals or an O by 1 to 3 Å to make room for them, and how fast such a form arises is unknown. A hop moves an O or H by over 1.5 Å to another site, or changes what an H is bonded to. It keeps any trapped electrons at every minimum and saddle on its way, and in r²SCAN has a barrier back of at least 0.15 eV. Its barrier is r²SCAN's highest saddle over the start, with no zero-point energy or correction for images. Where it has several, those within 0.1 eV of that one were tested too, and some lower ones, as where its prefactor is large. Its rate adds the waiting time over any of them that lengthens the wait by a quarter or more in some method. An untested one may still be the slowest. A rate is along that one way, and counts no time in any minimum but the start. A hop's end may fall further. A single hop may be undone, so these aren't the activation energies of diffusion. Climbing-image nudged elastic bands (NEBs) ran towards the likeliest neighbouring minima. A saddle was sought at each hump, and any that converged was relaxed down both sides, until saddles, or NEBs with no hump, joined the two ends, or a few rounds had run. The lowest hops found are given, with each sort of end in turn. Rates are from harmonic transition-state theory with quantum modes and no thermal expansion, times Skodje and Truhlar's tunnelling factor for a parabolic barrier. A prefactor is one saddle's rate divided by exp(−barrier/kT), so it includes the zero-point energy, which the barrier leaves out. Every method's rate has r²SCAN's prefactor, in which any other mode within 15 cm⁻¹ of zero counts as 15. The modes are the whole cell's, at the lower cutoff. Structures and charges are r²SCAN's. A metal counts as bonded to O and to H within 2.65 and 2.45 Å for In and 2.7 and 2.5 Å for Sc. A bond to O is broken or made if it passes that by 0.15 Å on both sides. Coordinates are in Å from the O, the vacant site, the H or the middle of two H.", "film's_making": "The film is modelled by 6 cubic and periodic cells of 150 atoms, with no surface and no hydrogen of their own. They're fully oxidised (In at +3, Sc at +3), so no cation dopes them, and they have no carriers. A learned potential cooled each from a melt, at 30 K/ps from 1,900 to 700 K, at no pressure. Its cations began mixed at random, and cells so small can't show whether they would separate. 2 more of this film's cells were dropped for beginning to crystallise. r²SCAN relaxed the cells to zero pressure, though a cube keeps a shear stress, mostly of 1 to 2 GPa, and aged them: it put a vacancy (neutral, and +2) or a proton at each O, or a hydride beside each metal atom, relaxed, undid that and relaxed again, and kept forms that were over 0.04 eV lower with no O–O or metal–metal bond. A wider search can still find lower ones. A sputtered or ALD film isn't made so, and its structure may differ.", "known_errors": "A random sample of defects was repeated, across some tens of amorphous oxides of In or Sn with various other cations. At the same structures, 55 r²SCAN barriers differed in VASP by 0.04 eV (root mean square; 5% of their mean). Against the RPA at the same structures, 227 barriers differed by 14% of their mean in r²SCAN, 8% in HSE06, 7% in DD-PBE0 and 18% in HISS (root mean squares). On average r²SCAN's were 7% lower, and HISS's 7% higher. The following tests are of the same methods in amorphous In–Ga–Zn oxides, and not in this film. At 34 sites r²SCAN's search was repeated with twice the effort and another seed. Of their 50 lowest barriers, 37 stayed within 0.05 eV. The rest moved by a median of 24%, and three several-fold, mostly as the defect began in another form. At the full cutoff and with opposite finite differences, 12 hops' r²SCAN prefactors moved by 0.08 of a decade (root mean square; 20%), but the harmonic approximation itself wasn't tested. Converged again in cells eight times as large, in r²SCAN at the lower cutoff, 61 barriers moved by 0.10 eV (root mean square; 12% of their mean), and most where the defect rearranges the film widely. Nine more had saddles whose filled level lay over r²SCAN's conduction edge or within 0.3 eV of it, and at least four of those ionised. Even with their electrons kept at the defect, the nine fell by 25% on average (17% in HSE06 at those structures), and two by over 75%. ", "lab_check": "Nothing that this method gives for defects in this film has been checked against measurements. Against six measured amorphous oxides with Sn or Mg, HSE06's gaps were on average 31% too narrow, and HISS's and DD-PBE0's 12 and 15% off (root mean squares). What follows is of the same method in oxides of In, Ga and Zn alone. We found no measured barrier or rate that is known to be this defect's, so these values are unchecked. Models of films' anneals and transistors' drift that were built on like calculations have missed their tests against measurements.", "cell": {"atoms": "In50 Sc10 O90", "side_Å": 12.56, "film's_density_g/cm³": 6.45}, "site": "cell 5, site 82 (In2Sc2), an O that was chosen at random, apart from its cell's others", "charges": [{"charge": "+2", "start": {"vacant_O_site_in_the_perfect_film,_which_isn't_the_chosen_one": {"its_metals_(and_how_many_O_each_has)": "In at 2.11 Å (6 O), In at 2.12 Å (6 O), Sc at 2.17 Å (7 O), Sc at 2.22 Å (6 O)", "Bader_charge_e": -1.32, "electron's_potential_energy_over_the_mean_at_O_eV": 0.55}}, "search": "19 relaxations at neighbouring places, 26 NEBs and 21 saddles", "hops": [{"hop": "the vacancy moves", "saddles_on_the_way": 1, "film's_change": {"furthest_move": "O by 1.56 Å", "move_over_0.5_Å": "4 O", "bonds_broken": "5 In–O", "bonds_made": "2 In–O and 1 Sc–O"}, "saddle": {"its_unstable_mode_moves_most": "O", "moving_O's_metals": "Sc at 1.99 Å (6 O), In at 2.04 Å (6 O), Sc at 2.53 Å (6 O)", "atoms_within_3.5_Å_of_the_moving_O_xyz": "O 0.00 0.00 0.00; Sc 1.23 1.28 -0.92; In -1.08 -1.61 0.65; Sc -1.90 1.62 -0.43; O -0.63 1.04 -2.24; In -0.30 -0.97 -2.50; O -0.08 2.84 -0.25; O 2.84 -0.26 -1.03; O -0.80 -2.63 -1.33; O -2.82 -0.36 1.19; O 0.67 -2.92 0.94; In 2.48 -1.92 0.20; O 2.62 1.83 0.44; In -0.18 2.79 1.88; O -3.11 0.39 -1.39", "imaginary_wavenumber_cm⁻¹": 92}, "end": {"metals_about_the_emptied_site": "In3Sc"}, "end_over_the_start_eV": {"r²SCAN": 0.07, "HSE06": 0.05, "DD-PBE0": 0.05, "HISS": 0.02, "HSE06, relaxed": 0.08}, "barrier_eV": {"r²SCAN": 0.3, "HSE06": 0.32, "DD-PBE0": 0.32, "HISS": 0.33, "HSE06, relaxed": 0.33}, "barrier's_range_across_methods": {"eV": 0.04, "percent_of_their_mean": 12}, "zero-point_change_eV": -0.04, "rates": {"100 °C": {"prefactor_THz": 65.0, "log10_of_the_rate_per_second": {"r²SCAN": 9.8, "HSE06": 9.5, "DD-PBE0": 9.6, "HISS": 9.3, "HSE06, relaxed": 9.3}, "range_in_decades": 0.5}, "250 °C": {"prefactor_THz": 60.0, "log10_of_the_rate_per_second": {"r²SCAN": 10.9, "HSE06": 10.7, "DD-PBE0": 10.7, "HISS": 10.6, "HSE06, relaxed": 10.6}, "range_in_decades": 0.4}, "400 °C": {"prefactor_THz": 59.0, "log10_of_the_rate_per_second": {"r²SCAN": 11.6, "HSE06": 11.4, "DD-PBE0": 11.4, "HISS": 11.3, "HSE06, relaxed": 11.3}, "range_in_decades": 0.3}}}, {"hop": "the vacancy moves", "saddles_on_the_way": 1, "at_the_highest": "a rearrangement on the way", "film's_change": {"furthest_move": "O by 1.76 Å", "move_over_0.5_Å": "10 O, 1 Sc and 3 In", "bonds_broken": "10 In–O and 1 Sc–O", "bonds_made": "6 In–O and 2 Sc–O"}, "saddle": {"its_unstable_mode_moves_most": "O", "moving_O's_metals": "In at 2.08 Å (5 O), In at 2.10 Å (6 O), In at 2.63 Å (6 O)", "atoms_within_3.5_Å_of_the_moving_O_xyz": "O 0.00 0.00 0.00; In 1.51 0.10 1.43; In 0.04 -1.14 -1.77; In -1.55 -1.55 1.45; In -1.90 1.64 1.02; O -0.75 -2.70 -0.21; O 0.50 -1.71 2.17; O -2.80 -0.23 0.45; O 0.48 1.78 2.24; O -0.75 2.81 -0.19; O -1.42 0.20 -2.58; O 3.05 0.10 -0.09; In -0.54 2.26 -2.20; O 2.24 -1.67 -1.93; Sc 2.61 0.52 -2.22", "imaginary_wavenumber_cm⁻¹": 60}, "end": {"metals_about_the_emptied_site": "In2Sc2"}, "end_over_the_start_eV": {"r²SCAN": 0.19, "HSE06": 0.2, "DD-PBE0": 0.2, "HISS": 0.21, "HSE06, relaxed": 0.19}, "barrier_eV": {"r²SCAN": 0.64, "HSE06": 0.74, "DD-PBE0": 0.73, "HISS": 0.84}, "barrier's_range_across_methods": {"eV": 0.2, "percent_of_their_mean": 27}, "zero-point_change_eV": -0.05, "rates": {"100 °C": {"prefactor_THz": 120.0, "log10_of_the_rate_per_second": {"r²SCAN": 5.4, "HSE06": 4.1, "DD-PBE0": 4.2, "HISS": 2.7}, "range_in_decades": 2.7}, "250 °C": {"prefactor_THz": 100.0, "log10_of_the_rate_per_second": {"r²SCAN": 7.8, "HSE06": 6.9, "DD-PBE0": 7.0, "HISS": 5.9}, "range_in_decades": 1.9}, "400 °C": {"prefactor_THz": 98.0, "log10_of_the_rate_per_second": {"r²SCAN": 9.2, "HSE06": 8.5, "DD-PBE0": 8.5, "HISS": 7.7}, "range_in_decades": 1.5}}, "notes": ["At the saddle, a run in relaxed HSE06 failed."]}, {"hop": "the vacancy moves", "saddles_on_the_way": 4, "at_the_highest": "a rearrangement on the way", "film's_change": {"furthest_move": "O by 2.75 Å", "move_over_0.5_Å": "7 O and 1 In", "bonds_broken": "8 In–O", "bonds_made": "8 In–O and 1 Sc–O"}, "saddle": {"its_unstable_mode_moves_most": "O", "moving_O's_metals": "In at 2.16 Å (5 O), In at 2.17 Å (6 O), In at 2.22 Å (7 O)", "atoms_within_3.5_Å_of_the_moving_O_xyz": "O 0.00 0.00 0.00; In -0.31 1.52 1.50; In 1.66 -1.36 -0.30; In -1.24 -0.47 -1.78; In -1.86 -1.42 1.46; O -0.58 1.56 -2.28; O -1.78 -2.27 -0.40; In 1.40 1.85 -1.77; O -1.00 -0.06 2.75; O 0.29 -1.92 -2.23; O 2.37 0.02 -1.93; O 1.93 -1.33 1.99; O 1.67 1.58 2.10; O -1.52 2.81 0.42; O -3.19 -0.08 -1.09", "imaginary_wavenumber_cm⁻¹": 97}, "end": {"metals_about_the_emptied_site": "In2Sc"}, "end_over_the_start_eV": {"r²SCAN": 0.49, "HSE06": 0.56, "DD-PBE0": 0.56, "HISS": 0.65, "HSE06, relaxed": 0.59}, "barrier_eV": {"r²SCAN": 0.65, "HSE06": 0.73, "DD-PBE0": 0.72, "HISS": 0.82, "HSE06, relaxed": 0.75}, "barrier's_range_across_methods": {"eV": 0.16, "percent_of_their_mean": 22}, "zero-point_change_eV": -0.03, "other_saddles_that_slow_it": [{"over_r²SCAN's_highest_eV": {"r²SCAN": -0.01, "HSE06": -0.1, "DD-PBE0": -0.09, "HISS": -0.16}, "imaginary_wavenumber_cm⁻¹": 106, "zero-point_change_eV": -0.01, "prefactor_THz": {"100 °C": 16.0, "250 °C": 17.0, "400 °C": 17.0}}, {"over_r²SCAN's_highest_eV": {"r²SCAN": -0.02, "HSE06": 0.01, "DD-PBE0": 0.01, "HISS": 0.05}, "imaginary_wavenumber_cm⁻¹": 31, "zero-point_change_eV": -0.05, "prefactor_THz": {"100 °C": 190.0, "250 °C": 160.0, "400 °C": 150.0}}, {"over_r²SCAN's_highest_eV": {"r²SCAN": -0.05, "HSE06": -0.07, "DD-PBE0": -0.07, "HISS": -0.08}, "imaginary_wavenumber_cm⁻¹": 45, "zero-point_change_eV": -0.02, "prefactor_THz": {"100 °C": 5.1, "250 °C": 5.0, "400 °C": 4.9}}], "rates": {"100 °C": {"prefactor_THz": 12.0, "log10_of_the_rate_per_second": {"r²SCAN": 3.9, "HSE06": 3.1, "DD-PBE0": 3.1, "HISS": 1.9, "HSE06, relaxed": 2.8}, "range_in_decades": 2.0}, "250 °C": {"prefactor_THz": 11.0, "log10_of_the_rate_per_second": {"r²SCAN": 6.4, "HSE06": 5.8, "DD-PBE0": 5.8, "HISS": 5.0, "HSE06, relaxed": 5.6}, "range_in_decades": 1.4}, "400 °C": {"prefactor_THz": 11.0, "log10_of_the_rate_per_second": {"r²SCAN": 7.7, "HSE06": 7.3, "DD-PBE0": 7.3, "HISS": 6.7, "HSE06, relaxed": 7.1}, "range_in_decades": 1.0}}, "notes": ["Its rates count the other saddles given too, while the barrier and the prefactor beside them are those of r²SCAN's highest alone. A height over it is from single points at both saddles, as the search left them, with spin tested only at a narrow gap. Relaxed HSE06 takes HSE06's."]}]}], "note_on_the_runs": "A run of rough relaxations has up to four, with the time of all and the steps of the longest.", "run_times": ["rough r²SCAN relaxations of a search, in our DFT code, 6 runs (149 atoms): 242 to 611 s each on 4 vCPUs (AMD EPYC, Intel Xeon).", "rough r²SCAN bands, with their saddles and descents, in our DFT code, 26 runs (149 atoms): 180 to 2,682 s each on 4 vCPUs (AMD EPYC, Intel Xeon).", "r²SCAN saddle search and single point, in our DFT code, 3 runs (149 atoms): 218 to 344 s each on 8 vCPUs (AMD EPYC, Intel Xeon).", "single points in HSE06, DD-PBE0, HISS, with the search for lower states, in our DFT code, 6 runs (149 atoms): 643 to 1,384 s each on 16 vCPUs (AMD EPYC, Intel Xeon).", "HSE06 saddle search and single point, in our DFT code, 2 runs (149 atoms): 1,174 to 1,250 s each on 16 vCPUs (Intel Xeon).", "r²SCAN relaxation and single point, in our DFT code, 3 runs (149 atoms): 174 to 874 s each on 8 vCPUs (AMD EPYC, Intel Xeon).", "HSE06 relaxation and single point, in our DFT code, 3 runs (149 atoms): 345 to 446 s each on 16 vCPUs (AMD EPYC).", "the whole cell's rough r²SCAN force constants, by finite differences, in our DFT code, 7 runs (149 atoms): 152 to 200 s each on one H100.", "single points in r²SCAN, HSE06, DD-PBE0, HISS, with the search for lower states, in our DFT code, 4 runs (149 atoms): 47 to 62 s each on one H100."]}